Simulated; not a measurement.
{"title": "Ordered monolayers of R–PO(OH)₂ (R = 1H,1H,2H,2H-perfluorohexyl) on bare Pt(111)", "method": "Plane-wave PAW DFT in VASP 6.6.1, at 0 K with no vibrations. rev-vdW-DF2 relaxed the structures, and r²SCAN+rVV10, optB88-vdW and BEEF-vdW are single points on those. The three vdW-DFs use VASP's recommended PAW datasets at 500 eV, and r²SCAN+rVV10 harder ones at 600 eV. The single points have real-space projectors, a dipole correction and on a metal a finer mesh of k-points than the relaxations. Smearing is Gaussian, of 0.15 eV on a metal and otherwise 0.03, and energies are extrapolated to none. At each density, rigid molecules with extended chains were packed from random starts, the learned potential PET-MAD-S with D3 relaxed and varied the best of those, and DFT relaxed the lowest few. The free molecule is the lowest of up to four conformers, with its chain extended. A second search on the potential began from the lowest arrangements of the heads and their protons that it had found with ethyl tails.", "known_errors": "This kind of calculation missed our marks against measured monolayers, each of which was compared at its measured density, or else at the one with the lowest energy per molecule. For 33 layers the change of work function was off by 0.5 to 0.6 eV (69 to 87%, by the functional), mostly too negative, which is about as poor as guessing one value. Only 8 of those were measured from a clean face, and there rev-vdW-DF2 was off by 0.4 eV (56%). The tilts of 22 were off by 23° (109%), mostly too large. The thicknesses of 13 were off by 18%, and the densities of 18 by 19%, both mostly too small. The energies are unchecked. A second, harder search of 55 random layers found a packing over 0.1 eV lower for 3 of them, by up to 0.3 eV (16%). It moved their changes of work function, which depend strongly on the packing, by about 0.14 eV (12%) on average, and by up to 1.6 eV. Finer k-points moved 16 layers' energies by at most 0.02 eV (0.3% on average). The layer is a perfect crystal with at most three molecules in its cell, on a flat face. So small a cell can space the heads unevenly, which overstates a layer's crowding. A real layer has disordered chains, domains and pinholes, and may rebuild the face, as thiolates do on Cu, Ag and Au by binding adatoms. The search started from the stated form of the head, with acidic protons free to move, so another form may be lower. No barrier to forming the layer, or to its falling apart, was calculated. The energies leave out the entropy that a gas loses on binding, and any solvent, so they don't by themselves say which density forms. ", "face": {"name": "bare Pt(111)", "made": "The slab was cut from the bulk crystal, with 4 atomic layers. The lowest 2 are held at the bulk's places. It keeps the lattice constants of r²SCAN+rVV10, and was relaxed again in each layer's own cell."}, "molecule": {"formula": "C₆H₆F₉O₃P", "smiles": "OP(=O)(O)CCC(F)(F)C(F)(F)C(F)(F)C(F)(F)F", "R": "1H,1H,2H,2H-perfluorohexyl"}, "equation": "R–PO(OH)₂ → RPO₃H* + ½ H₂", "notation": "* marks what is on the face, and a negative energy is downhill from the clean face and the gas. A tilt is from the face's normal, and the thickness runs from the clean face's highest atom to each molecule's highest, both other than H, and is averaged over the cell's molecules. The change of work function is that of the vacuum level over the face, against that under the slab.", "layers": [{"molecules_per_nm²": 3.75, "area_per_molecule_Å²": 26.7, "molecules_in_the_cell": 1, "k_points": "8×9", "energy_of_the_equation_per_molecule_eV": {"rev-vdW-DF2": -1.2, "r²SCAN+rVV10": -1.54, "optB88-vdW": -1.61, "BEEF-vdW": -0.81}, "energy_per_area_in_rev-vdW-DF2_eV_per_nm²": -4.5, "change_of_work_function_eV": {"rev-vdW-DF2": 0.01, "r²SCAN+rVV10": 0.06, "optB88-vdW": 0.06, "BEEF-vdW": 0.21}, "work_function_of_the_clean_slab_eV": {"rev-vdW-DF2": 5.99, "r²SCAN+rVV10": 5.85, "optB88-vdW": 6.0, "BEEF-vdW": 5.92}, "tilt_of_each_tail_degrees": [34], "thickness_Å": 10.7, "gauche_bonds_within_the_cell's_tails": 0, "each_molecule's_bonds_to_the_face_Å": ["O–Pt 2.14, O–Pt 2.19"], "packings_relaxed_with_the_potential": 225, "DFT's_other_packings_above_it_eV_per_molecule": [0.05, 0.13]}, {"molecules_per_nm²": 3.0, "area_per_molecule_Å²": 33.4, "molecules_in_the_cell": 1, "k_points": "6×9", "energy_of_the_equation_per_molecule_eV": {"rev-vdW-DF2": -1.21, "r²SCAN+rVV10": -1.55, "optB88-vdW": -1.57, "BEEF-vdW": -0.8}, "energy_per_area_in_rev-vdW-DF2_eV_per_nm²": -3.6, "change_of_work_function_eV": {"rev-vdW-DF2": -0.15, "r²SCAN+rVV10": -0.11, "optB88-vdW": -0.11, "BEEF-vdW": 0.03}, "work_function_of_the_clean_slab_eV": {"rev-vdW-DF2": 5.98, "r²SCAN+rVV10": 5.84, "optB88-vdW": 6.0, "BEEF-vdW": 5.92}, "tilt_of_each_tail_degrees": [52], "thickness_Å": 9.4, "gauche_bonds_within_the_cell's_tails": 0, "each_molecule's_bonds_to_the_face_Å": ["O–Pt 2.14, O–Pt 2.18"], "packings_relaxed_with_the_potential": 239, "DFT's_other_packings_above_it_eV_per_molecule": [0.04, 0.2]}, {"molecules_per_nm²": 2.5, "area_per_molecule_Å²": 40.0, "molecules_in_the_cell": 1, "k_points": "5×9", "energy_of_the_equation_per_molecule_eV": {"rev-vdW-DF2": -1.2, "r²SCAN+rVV10": -1.53, "optB88-vdW": -1.54, "BEEF-vdW": -0.78}, "energy_per_area_in_rev-vdW-DF2_eV_per_nm²": -3.0, "change_of_work_function_eV": {"rev-vdW-DF2": -0.23, "r²SCAN+rVV10": -0.18, "optB88-vdW": -0.18, "BEEF-vdW": -0.08}, "work_function_of_the_clean_slab_eV": {"rev-vdW-DF2": 5.97, "r²SCAN+rVV10": 5.83, "optB88-vdW": 5.98, "BEEF-vdW": 5.91}, "tilt_of_each_tail_degrees": [63], "thickness_Å": 8.1, "gauche_bonds_within_the_cell's_tails": 0, "each_molecule's_bonds_to_the_face_Å": ["O–Pt 2.12, O–Pt 2.18"], "packings_relaxed_with_the_potential": 239, "DFT's_other_packings_above_it_eV_per_molecule": [0.16, 0.22]}], "between_the_densities": {"molecules_per_nm²_with_the_lowest_energy_per_molecule": {"rev-vdW-DF2": 3.0, "r²SCAN+rVV10": 3.0, "optB88-vdW": 3.75, "BEEF-vdW": 3.75}, "one_density_is_within_0.05_eV_of_the_lowest_in_every_method": true, "energy_of_each_added_molecule_eV": {"from 2.50 to 3.00 per nm²": {"rev-vdW-DF2": -1.2, "r²SCAN+rVV10": -1.6, "optB88-vdW": -1.7, "BEEF-vdW": -0.9}, "from 3.00 to 3.75 per nm²": {"rev-vdW-DF2": -1.2, "r²SCAN+rVV10": -1.5, "optB88-vdW": -1.8, "BEEF-vdW": -0.9}}, "note": "An added molecule's energy is a small difference between two layers, which magnifies their errors several times."}, "structure_of_one_layer": {"molecules_per_nm²": 3.0, "cell_Å": [[-6.939, 2.404, 0.0], [0.0, -4.807, 0.0], [0.0, 0.0, 36.0]], "atoms_Å": ["Pt -1.39 -0.80 1.00 held", "Pt 0.00 -1.60 3.27 held", "Pt -5.53 -0.01 5.53", "Pt -4.16 -0.80 7.90", "Pt -2.78 -3.21 1.00 held", "Pt -1.39 -4.01 3.27 held", "Pt 0.00 -0.01 5.50", "Pt -5.56 1.60 7.80", "Pt -5.55 1.60 1.00 held", "Pt -4.16 0.80 3.27 held", "Pt -2.78 0.02 5.60", "Pt -1.33 -0.80 7.82", "Pt 0.00 -3.21 1.00 held", "Pt -5.55 -1.60 3.27 held", "Pt -4.15 -2.39 5.56", "Pt -2.72 -3.21 7.90", "Pt -4.16 -0.80 1.00 held", "Pt -2.78 -1.60 3.27 held", "Pt -1.39 -2.40 5.53", "Pt 0.03 -3.21 7.81", "O -4.24 3.88 10.08", "P -3.78 2.55 10.71", "O -2.60 1.84 10.03", "O -5.03 1.56 10.80", "C -3.27 2.93 12.39", "C -1.86 3.54 12.46", "C -1.58 3.96 13.89", "F -2.40 5.02 14.23", "F -1.87 2.94 14.76", "C -0.11 4.41 14.17", "F 0.74 3.44 13.70", "F 0.12 5.56 13.45", "C 0.24 4.67 15.68", "F -0.61 5.61 16.17", "F 0.08 3.51 16.39", "C 1.70 5.14 15.96", "F 1.82 5.42 17.27", "F 2.59 4.18 15.63", "F 2.00 6.26 15.26", "H -4.78 0.60 10.61", "H -4.03 3.62 12.81", "H -3.32 2.00 12.98", "H -1.11 2.81 12.14", "H -1.76 4.43 11.81"]}, "run_times": ["rev-vdW-DF2 relaxation of a molecule in VASP, with the learned potential PET-MAD-S choosing the steps, 4 runs (25 atoms): 534 to 1,368 s each on 32 vCPUs (AMD EPYC, Intel Xeon).", "single points of a molecule in VASP, in rev-vdW-DF2, optB88-vdW, BEEF-vdW (25 atoms): 725 s on 32 vCPUs (AMD EPYC).", "single points of a molecule in VASP, in r²SCAN+rVV10 (25 atoms): 370 s on 32 vCPUs (AMD EPYC).", "rev-vdW-DF2 relaxation of a molecule in VASP, with the learned potential PET-MAD-S choosing the steps (2 atoms): 160 s on 8 vCPUs (AMD EPYC).", "single points of a molecule in VASP, in rev-vdW-DF2, optB88-vdW, BEEF-vdW (2 atoms): 206 s on 8 vCPUs (AMD EPYC).", "single points of a molecule in VASP, in r²SCAN+rVV10 (2 atoms): 183 s on 8 vCPUs (AMD EPYC).", "search over packings with the learned potential PET-MAD-S and D3, 18 runs (28 to 48 atoms): 154 to 514 s each on 16 vCPUs (AMD EPYC, Intel Xeon).", "rev-vdW-DF2 relaxation in VASP, with the learned potential PET-MAD-S choosing the steps, 17 runs (16 to 48 atoms): 498 to 4,491 s each on 16 vCPUs (AMD EPYC, Intel Xeon).", "single points in VASP, in rev-vdW-DF2, optB88-vdW, BEEF-vdW, 10 runs (16 to 48 atoms): 1,462 to 2,590 s each on 16 vCPUs (AMD EPYC, Intel Xeon).", "single points in VASP, in r²SCAN+rVV10, 6 runs (16 to 48 atoms): 1,863 to 4,630 s each on 32 vCPUs (AMD EPYC).", "single points in VASP, in rev-vdW-DF2, with spin, 3 runs (40 to 48 atoms): 536 to 1,336 s each on 16 vCPUs (AMD EPYC, Intel Xeon)."]}